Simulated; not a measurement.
{"series": "Paramagnetic pairs with Si on a site of Ge in rutile GeO₂, at the charge +1", "what_changes": "its partner (a small v is a vacancy)", "about": "These values are gathered from the members' own records, and the series may have further members that aren't given here. A pair of members is compared in the methods that have both. The methods disagree on it if two put it in opposite orders, each by more than any stated margin, and it's otherwise too close to tell if one is within that margin. Signs are counted likewise. A percentage is null where the mean size is within the margin. Agreement between methods doesn't show that they're right.", "quantities": [{"quantity": "the principal hyperfine coupling of ⁷³Ge, for the shell and along the axis where it's largest in HSE06, in MHz", "methods_and_checks": ["These are calculated by DFT in VASP, in HSE06, a dielectric-dependent PBE0, r²SCAN and PBEsol, all at HSE06's static structure, with no spin–orbit coupling. Even in the hybrids, a small isotropic part can be off by tens of per cent or more for that reason, as each record's tests on radicals show. Each cell has one k-point. For the same spin density a coupling goes as 1/S. Against measured couplings, HSE06's median error in size was 7% for nuclei other than transition-metal guests' own, which passed our check, and 39% for those, which missed it: d³ and d⁵ ions were too small, and the d⁷ and d⁸ ions of Co, Ni and Cu too large."], "members": [{"member": "Ga_Ge, S = 1", "HSE06": 3.88, "DD-PBE0": 3.82, "r²SCAN": 4.36, "PBEsol": 4.11}, {"member": "v_O, S = 1/2", "note": "never the lowest charge", "HSE06": -227.0, "DD-PBE0": -227.0, "r²SCAN": -229.0, "PBEsol": -218.0}], "agreement": {"margin": 1.0, "all methods": {"on_each_member's_sign": {"agree": 2, "disagree": 0}, "on_each_pair's_order": {"agree": 1, "disagree": 0}}, "DD-PBE0 against HSE06": {"on_each_member's_sign": {"agree": 2, "disagree": 0}, "on_each_pair's_order": {"agree": 1, "disagree": 0}, "mean_difference": -0.03, "mean_absolute_difference_as_percent_of_the_mean_size": 0.0, "mean_absolute_difference_in_changes_between_members_as_percent_of_their_mean_size": 0.0}, "r²SCAN against HSE06": {"on_each_member's_sign": {"agree": 2, "disagree": 0}, "on_each_pair's_order": {"agree": 1, "disagree": 0}, "mean_difference": -0.76, "mean_absolute_difference_as_percent_of_the_mean_size": 1.1, "mean_absolute_difference_in_changes_between_members_as_percent_of_their_mean_size": 1.1}, "PBEsol against HSE06": {"on_each_member's_sign": {"agree": 2, "disagree": 0}, "on_each_pair's_order": {"agree": 1, "disagree": 0}, "mean_difference": 4.62, "mean_absolute_difference_as_percent_of_the_mean_size": 4.0, "mean_absolute_difference_in_changes_between_members_as_percent_of_their_mean_size": 3.8}}}, {"quantity": "the principal hyperfine coupling of ¹⁷O, for the shell and along the axis where it's largest in HSE06, in MHz", "methods_and_checks": ["These are calculated by DFT in VASP, in HSE06, a dielectric-dependent PBE0, r²SCAN and PBEsol, all at HSE06's static structure, with no spin–orbit coupling. Even in the hybrids, a small isotropic part can be off by tens of per cent or more for that reason, as each record's tests on radicals show. Each cell has one k-point. For the same spin density a coupling goes as 1/S. Against measured couplings, HSE06's median error in size was 7% for nuclei other than transition-metal guests' own, which passed our check, and 39% for those, which missed it: d³ and d⁵ ions were too small, and the d⁷ and d⁸ ions of Co, Ni and Cu too large."], "members": [{"member": "Ga_Ge, S = 1", "HSE06": -156.0, "DD-PBE0": -156.0, "r²SCAN": -133.0, "PBEsol": -75.3}, {"member": "v_O, S = 1/2", "note": "never the lowest charge", "HSE06": -195.0, "DD-PBE0": -195.0, "r²SCAN": -192.0, "PBEsol": -177.0}], "agreement": {"margin": 1.0, "all methods": {"on_each_member's_sign": {"agree": 2, "disagree": 0}, "on_each_pair's_order": {"agree": 1, "disagree": 0}}, "DD-PBE0 against HSE06": {"on_each_member's_sign": {"agree": 2, "disagree": 0}, "on_each_pair's_order": {"agree": 1, "disagree": 0}, "mean_difference": 0.0, "mean_absolute_difference_as_percent_of_the_mean_size": 0.0, "mean_absolute_difference_in_changes_between_members_as_percent_of_their_mean_size": 0.0}, "r²SCAN against HSE06": {"on_each_member's_sign": {"agree": 2, "disagree": 0}, "on_each_pair's_order": {"agree": 1, "disagree": 0}, "mean_difference": 13.0, "mean_absolute_difference_as_percent_of_the_mean_size": 7.4, "mean_absolute_difference_in_changes_between_members_as_percent_of_their_mean_size": 51.3}, "PBEsol against HSE06": {"on_each_member's_sign": {"agree": 2, "disagree": 0}, "on_each_pair's_order": {"agree": 1, "disagree": 0}, "mean_difference": 49.4, "mean_absolute_difference_as_percent_of_the_mean_size": 28.1, "mean_absolute_difference_in_changes_between_members_as_percent_of_their_mean_size": 160.8}}}]}